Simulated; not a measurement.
{"formula": "La2Sc3Si4", "space_group": "Pnma", "property": "orbital make-up of the electronic states", "method": {"name": "r²SCAN, with Löwdin's projections of the states", "program": "our DFT code", "known_error": "In our tests on 61 crystals, our DFT code and VASP agreed within 0.05 eV on a centre and 1 point on a share nine times in ten, but another choice of orbitals often changes a share by 10 to 60% of itself, and typically moves a centre by 0.1 eV, or by 0.3 for an early metal's d and 0.7 for a metal's p."}, "notes": ["Our DFT code projects the states on free atoms' orbitals, made orthogonal by Löwdin's method, and our own script averages over energy, so counts and shares are approximate.", "A shell's centre is the mean energy of the middle 80% of its filled states, over all its element's atoms, and its marks are the means around their 10% and 90% points. Its count includes its share of the bonds, so a formally empty shell has one too.", "Energies are from the Fermi level, and states are counted down to −12 eV, or −17 for La 5d, Sc 3d and Si 3p. A shell may have gaps between its marks, so its centre is a mean and needn't be a level. Weight in a distant band can pull a mark far out, and the centre too.", "Densities of states are of both spins, and are converged to about 5%, except beside narrow peaks and in dips. Those at the Fermi level are averaged over about 0.1 eV, so beside a steep edge they take in its tail.", "The rest of the states lies in shells that aren't named, such as most elements' outer s, or in no orbital, as between the atoms. Most metals' empty p shells aren't projected on, so their neighbours' counts and shares take in part of that weight.", "The d shells of La and Sc are wide enough to take in part of the neighbours' states, so their weight in the filled states and at the Fermi level can be too high.", "The f shell of La is empty in the free atom, so its count is mixed in from other states, and its weight in the filled states and at the Fermi level depends much on the projection."], "structure": {"cell": {"a": 7.308, "b": 14.327, "c": 7.635}, "sites": [["La", "8d", 0.012, 0.098, 0.1716], ["Sc", "4c", 0.3413, 0.25, 0.9953], ["Sc", "8d", 0.1718, 0.1258, 0.6747], ["Si", "4c", 0.2099, 0.25, 0.3863], ["Si", "4c", 0.4681, 0.25, 0.6295], ["Si", "8d", 0.1491, 0.5398, 0.463]], "relaxed_in": "r²SCAN", "starting_structure": "a guess, made by putting other elements into another crystal's structure, and relaxing or resizing it with learned potentials"}, "values": {"filled_shells": {"La 5d": {"electrons_per_atom": 2.3, "centre_eV": -2.28, "lower_mark_eV": -6.9, "upper_mark_eV": -0.3}, "La 4f": {"electrons_per_atom": 0.1, "centre_eV": -1.66, "lower_mark_eV": -4.7, "upper_mark_eV": -0.2}, "Sc 3d": {"electrons_per_atom": 1.8, "centre_eV": -1.74, "lower_mark_eV": -5.5, "upper_mark_eV": -0.2}, "Si 3p": {"electrons_per_atom": 3.1, "centre_eV": -2.36, "lower_mark_eV": -4.9, "upper_mark_eV": -1.1}}, "states_at_the_fermi_level_per_eV_per_atom": 0.78, "mean_states_per_eV_per_atom_in_ranges_from_the_fermi_level": {"−1.5 to 0 eV": 0.56, "−0.3 to 0 eV": 0.62, "0 to 0.3 eV": 0.96, "0 to 1.5 eV": 0.73}, "shares_at_the_fermi_level_percent": {"Sc 3d": 50, "La 5d": 27, "Si 3p": 12, "La 4f": 2, "the rest": 8}, "states_at_the_fermi_level_per_eV_per_atom_of_its_element": {"La 5d": 0.96, "La 4f": 0.087, "Sc 3d": 1.18, "Si 3p": 0.21}}, "ground_state": {"method": "r²SCAN", "program": "our DFT code", "energy_above_hull_meV_per_atom": 0, "magnetic_order": "none"}, "notes_on_the_results": {"notes": ["Within 1.5 eV of the Fermi level the density of states, per eV and atom and averaged over about 0.1 eV, is highest (1.03) at +0.20 eV. It stays above half of that from −0.47 to +0.88 eV. Within 1.5 eV of the Fermi level it is lowest (0.11) at −0.65 eV."]}, "run_times": {"this_property": ["Our DFT code, r²SCAN single point with density of states (36 atoms, 75 k-points, 405-point k-mesh for the density of states): 1.8 min on 16 vCPUs (AMD EPYC)."]}}